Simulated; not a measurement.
{"material": "P4₂/mnm IrO₂(110) on Pnnm PtO₂(110)", "family": "metals on semiconductors and insulators", "design": {"substrate": "PtO2", "film": "IrO2", "fit": 1}, "method": "One abrupt interface between two stoichiometric slabs in vacuum, at 0 K, with the film strained to the substrate. Each crystal was relaxed beforehand in r²SCAN+rVV10 in VASP. The learned potential PET-MAD ranked its faces and endings, and with D3 chose the arrangement, and but for a ferromagnet set the film's thinning and inner displacements and each slab's far face, which DFT holds as they are. r²SCAN+rVV10 in our DFT code (PAW, 480 eV, dipole correction) relaxed up to 6 Å on each side of the interface, and the same atoms of each slab alone, for up to three pairs of endings. The values are those of the pair with the highest work of separation less what its two cuts cost in the potential. Band edges are those of the unstrained bulk crystals in HSE06, plus any spin–orbit shift from r²SCAN in VASP, lined up by the atoms' potentials in each slab's middle, and followed to the interface along any field there.", "check_against_measurements": {"summary": "The barriers were compared with published measurements on 249 pairs, whatever face was measured and with a pair's two barriers related by its measured gap, and were 0.45 eV off for electrons and 0.53 for holes (root mean square), with the largest misses on wide gaps. Their differences between two substrates under one metal beat predicting none, though for electrons only narrowly without the gaps of over 5 eV, but those between two metals on one substrate didn't: they were 0.44 eV off against 0.38, though 70% of those measured at 0.2 eV or more had the right sign. The works were compared with those of 62 pairs, mostly from liquid drops on ceramics or glass and then raised by 28% (the median by which the solid metals' calculated surface energies exceed their liquids' measured surface tensions), and were 0.76 J/m² too high on average, most of all on nitrides, SiC and diamond, and their differences were worse than predicting none (1.04 against 0.54 J/m²). The dipole is unchecked. Where two metals' barriers were calculated to differ by 0.65 eV or more, the measured difference was typically a third of that, so a ranking of metals is the calculation's, and may not hold in real contacts. The 25 electron barriers that were calculated at 0.6 eV or less, with 1.5 eV or more for holes, were 0.5 eV too low on average. About a fifth of the library was added after this comparison: most of its magnets, ordered alloys and semimetals, every crystal of over 24 atoms, and those with Pr, Nd or a noble gas. Eleven electron barriers with those metals, seven of them Cr's, were then 0.77 eV off, or 0.43 without Cr on BN, which was 2.2 eV too low. Three more were stopped unfinished.", "properties": {"electron barrier": {"bar": "missed, with an error in a change of substrate of 0.63 eV, against a bar of 0.40 and 1.31 for predicting no change", "least_change_taken_as_resolved": "0.65 eV"}, "hole barrier": {"bar": "missed, with an error in a change of substrate of 0.80 eV, against a bar of 0.40 and 1.71 for predicting no change", "least_change_taken_as_resolved": "0.8 eV"}}, "failed": {"a barrier's change between two metals on one substrate": "an error of 0.44 eV, against a bar of 0.40 and 0.38 for predicting no change", "work of separation": "an error in a change of 1.04 J/m², against a bar of 0.45 and 0.54 for predicting no change"}}, "known_limit": "Against measurements of liquid metals on crystals with a gap, this method's works of separation did worse than predicting no change. They are those of ideal, clean faces, and can be many times the measured ones, above all on diamond, SiC and nitrides.", "warnings": ["Nothing tests whether the two crystals would react, or whether this interface could be grown. Other faces, endings or oxygen contents can give very different values."], "caution": "Some of these results are doubtful; see the notes after them.", "substrate": {"formula": "PtO2", "space_group": "Pnnm", "lattice_lengths_A": [4.501, 4.525, 3.154], "face": "(110)", "cells_in_the_ending": 1, "outer_planes_before_relaxing": "O, O at 0.9 Å, Pt₂ at 1.2 Å, O at 1.5 Å", "hse06_gap_eV": 2.11, "spin_orbit_coupling_included": true, "bare_ionisation_energy_eV": 8.44, "bare_electron_affinity_eV": 6.33}, "film": {"formula": "IrO2", "space_group": "P4_2/mnm", "lattice_lengths_A": [4.47, 4.47, 3.159], "face": "(110)", "cells_in_the_ending": 1, "outer_planes_before_relaxing": "O, Ir₂O₂ at 1.2 Å, O at 2.4 Å", "bare_work_function_eV": 6.04}, "fit": "1 cell of IrO₂(110) on 1 of PtO₂(110), with [001] along [001], in 20.1 Å² and 66 atoms; the film is strained by +1.0% and −0.1% in the plane and +0.2% along its normal", "values": {"electron_barrier_eV": 0.68, "hole_barrier_eV": 1.44, "work_of_separation_J_per_m2": 3.75, "shortest_distance_across_A": 1.97, "interface_dipole_eV": -0.96}, "standard_errors": {}, "definitions": {"electron_barrier_eV": "The substrate's conduction edge less the Fermi level.", "hole_barrier_eV": "The Fermi level less the substrate's valence edge.", "work_of_separation_J_per_m2": "The energy to part the interface into two relaxed slabs, with the film still strained.", "shortest_distance_across_A": "The shortest distance between an atom of the substrate and one of the film.", "interface_dipole_eV": "How far joining raises the film's levels against the substrate's, from where a common vacuum level puts them."}, "search": ["the learned potential PET-MAD, with D3's dispersion, relaxed 32 placings, and has a work of separation of 3.44 J/m² for this one", "PtO₂ ends, before relaxing and in one cell of its face, in O, O at 0.9 Å, Pt₂ at 1.2 Å, O at 1.5 Å", "IrO₂ ends, before relaxing and in one cell of its face, in O, Ir₂O₂ at 1.2 Å, O at 2.4 Å"], "other_endings": [], "bonding": "shortest distance across 1.97 Å (Ir–O, the film's atom first); contacts within 1.17 times their covalent radii and 0.7 Å of both atoms' shortest: Ir–O 5.0 per nm² at 1.97 Å, O–Pt 5.0 per nm² at 1.99 Å", "structure": {"cell_A": [[3.154, 0.0, 0.0], [0.0, 6.383, 0.0], [0.0, 0.0, 48.0]], "symbols": "O O Pt Pt O O O O Pt Pt O O O O Pt Pt O O O O Pt Pt O O O O Pt Pt O O O O Pt Pt O O O O Pt Pt O O O Ir Ir O O O O Ir Ir O O O O Ir Ir O O O O Ir Ir O O O", "substrate_atoms": 42, "positions_from_the_learned_potential_A": [[3.15, 3.17, 6.88], [1.58, 5.24, 7.8], [3.15, 0.07, 8.08], [1.57, 3.27, 8.08], [1.57, 1.29, 8.09], [3.15, 3.43, 9.34], [0.0, 6.04, 10.08], [1.58, 1.91, 10.97], [3.15, 3.13, 11.29], [1.58, 6.32, 11.29], [1.58, 4.34, 11.6], [0.0, 0.24, 12.5], [0.0, 2.8, 13.27], [1.58, 5.1, 14.17], [0.0, 6.32, 14.48], [1.58, 3.12, 14.48], [1.58, 1.15, 14.8], [0.0, 3.45, 15.7], [0.0, 6.01, 16.46], [1.58, 1.93, 17.36], [0.0, 3.14, 17.68], [1.58, 6.33, 17.68], [1.58, 4.35, 17.99], [0.0, 0.28, 18.89], [0.0, 2.83, 19.66], [1.58, 5.14, 20.55], [0.0, 6.35, 20.87], [1.58, 3.16, 20.87], [1.58, 1.18, 21.19], [0.0, 3.48, 22.08], [0.0, 6.04, 22.85], [1.58, 1.94, 23.76], [3.15, 3.16, 24.04], [1.58, 6.34, 24.06], [1.58, 4.37, 24.35], [3.15, 0.23, 25.28], [3.15, 2.86, 26.01], [1.58, 5.09, 26.99], [3.15, 6.31, 27.24], [1.58, 3.11, 27.23], [1.57, 1.15, 27.51], [3.15, 3.26, 28.47], [3.15, 3.03, 41.12], [3.15, 6.22, 39.88], [1.57, 3.03, 39.97], [1.57, 1.06, 40.01], [1.57, 5.0, 40.01], [3.15, 3.03, 38.72], [3.15, 6.19, 37.97], [3.15, 3.02, 36.77], [1.57, 6.21, 36.77], [1.57, 4.25, 36.77], [1.57, 1.79, 36.78], [3.15, 6.21, 35.55], [3.15, 3.02, 34.81], [3.15, 6.21, 33.59], [1.58, 3.02, 33.59], [1.57, 1.06, 33.6], [1.58, 4.98, 33.58], [3.15, 3.0, 32.37], [3.15, 6.26, 31.64], [3.15, 3.05, 30.42], [1.57, 6.23, 30.42], [1.57, 4.27, 30.46], [1.57, 1.82, 30.38], [3.15, 6.16, 29.21]], "relaxed_positions_A": [[3.15, 3.17, 6.88], [1.58, 5.24, 7.8], [3.15, 0.07, 8.08], [1.57, 3.27, 8.08], [1.57, 1.29, 8.09], [3.15, 3.43, 9.34], [0.0, 6.04, 10.08], [1.58, 1.91, 10.97], [3.15, 3.13, 11.29], [1.58, 6.32, 11.29], [1.58, 4.34, 11.6], [0.0, 0.24, 12.5], [0.0, 2.8, 13.27], [1.58, 5.1, 14.17], [0.0, 6.32, 14.48], [1.58, 3.12, 14.48], [1.58, 1.15, 14.8], [0.0, 3.45, 15.7], [0.0, 6.01, 16.46], [1.58, 1.93, 17.36], [0.0, 3.14, 17.68], [1.58, 6.33, 17.68], [1.58, 4.35, 17.99], [0.0, 0.28, 18.89], [0.0, 2.83, 19.66], [1.58, 5.14, 20.55], [0.0, 6.35, 20.87], [1.58, 3.16, 20.87], [1.58, 1.18, 21.19], [0.0, 3.48, 22.08], [0.0, 6.04, 22.85], [1.58, 1.95, 23.75], [3.15, 3.16, 24.05], [1.58, 6.35, 24.05], [1.58, 4.38, 24.36], [3.15, 0.27, 25.26], [3.15, 2.86, 26.02], [1.58, 5.12, 26.95], [3.15, 6.34, 27.24], [1.58, 3.14, 27.23], [1.58, 1.17, 27.55], [3.15, 3.34, 28.46], [3.15, 3.02, 41.09], [3.15, 6.21, 39.86], [1.57, 3.02, 39.94], [1.57, 1.05, 39.99], [1.57, 5.0, 39.98], [3.15, 3.02, 38.69], [3.15, 6.19, 37.94], [3.15, 3.01, 36.75], [1.58, 6.2, 36.74], [1.57, 4.24, 36.75], [1.58, 1.78, 36.75], [3.15, 6.2, 35.52], [3.15, 3.01, 34.78], [3.15, 6.21, 33.57], [1.58, 3.01, 33.57], [1.57, 1.04, 33.59], [1.57, 4.98, 33.57], [3.15, 2.99, 32.37], [3.15, 6.25, 31.63], [3.15, 3.06, 30.41], [1.58, 6.24, 30.42], [1.58, 4.28, 30.47], [1.58, 1.83, 30.37], [3.15, 6.17, 29.22]], "largest_force_eV_per_A": 0.015}, "notes_on_the_results": {"warnings": ["Alone, the slab of PtO₂ has states deep in its gap, as a face that isn't fully reconstructed does. Its bare levels, the dipole and the work may therefore be far from a real surface's."]}, "run_times": ["structure search with the learned potential PET-MAD and D3 (66 atoms): 149 s on 16 vCPUs (AMD EPYC).", "r²SCAN+rVV10 potentials and edges of a bulk crystal in our DFT code (6 atoms): 5 s on 16 vCPUs (AMD EPYC).", "HSE06 band edges of a bulk crystal in our DFT code (6 atoms): 6 s on 16 vCPUs (AMD EPYC).", "r²SCAN+rVV10 relaxation of a slab in our DFT code, 3 runs (24 to 66 atoms): 48 to 213 s each on 16 vCPUs (AMD EPYC, Intel Xeon).", "r²SCAN+rVV10 single point of a slab in our DFT code, 3 runs (24 to 66 atoms): 23 to 146 s each on 16 vCPUs (AMD EPYC)."]}